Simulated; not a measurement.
{"series": "Adsorption of N2O on bixbyite In₂O₃(111)", "what_changes": "how the surface is ended", "about": "These values are gathered from the members' own records, and the series may have further members that aren't given here. A pair of members is compared in the methods that have both. The methods disagree on it if two put it in opposite orders, each by more than any stated margin, and it's otherwise too close to tell if one is within that margin. Signs are counted likewise. A percentage is null where the mean size is within the margin. Agreement between methods doesn't show that they're right.", "quantities": [{"quantity": "adsorption energy, in eV", "methods_and_checks": ["Plane-wave PAW DFT, with one adsorbate in a periodic slab's cell. A learned potential proposed the poses, r²SCAN+rVV10 relaxed the best, and the other functionals took its lowest structure, which they relaxed again on metals and left as it was elsewhere, so another form may be lower in them. Each value is for the lowest structure found in which the adsorbate stays whole, counted from the clean slab and the free adsorbate, and is negative for binding. A member that reacted in every start, or in effect in its lowest structure, is missing. Reactions weren't searched for and no barrier was calculated, so a member with no remark on a lower product may be only metastable too. Members can also differ in their cell, as each one's coverage shows, and unlike surfaces in their slab's thickness and in how fully they're ended."], "members": [{"member": "bare bixbyite In₂O₃(111)", "note": "0.6 per nm²; no bond to the surface", "r²SCAN+rVV10": -0.48, "rev-vdW-DF2": -0.34, "RPBE-D3": -0.34, "HSE06-D3": -0.44, "ωB97M-V": -0.54}, {"member": "fluorinated bixbyite In₂O₃(111), with 3.4 bridging F per nm²", "note": "0.6 per nm²; O partly bonded to the surface's In at 2.54 Å; its class is unchecked against measurements", "r²SCAN+rVV10": -0.46, "rev-vdW-DF2": -0.32, "RPBE-D3": -0.25, "HSE06-D3": -0.42, "ωB97M-V": -0.5}, {"member": "fluorinated bixbyite In₂O₃(111), with 10.1 F per nm²", "note": "0.6 per nm²; O bonded to the surface's In at 2.46 Å; its class is unchecked against measurements", "r²SCAN+rVV10": -0.55, "rev-vdW-DF2": -0.37, "RPBE-D3": -0.24, "HSE06-D3": -0.45, "ωB97M-V": -0.6}, {"member": "hydroxylated bixbyite In₂O₃(111), with 3.4 bridging OH per nm²", "note": "0.6 per nm²; O partly bonded to the surface's In at 2.74 Å; its class is unchecked against measurements", "r²SCAN+rVV10": -0.42, "rev-vdW-DF2": -0.29, "RPBE-D3": -0.27, "HSE06-D3": -0.38, "ωB97M-V": -0.43}], "agreement": {"margin": 0.05, "all methods": {"on_each_member's_sign": {"agree": 4, "disagree": 0}, "on_each_pair's_order": {"agree": 0, "disagree": 1, "too_close_to_tell": 5}}, "rev-vdW-DF2 against r²SCAN+rVV10": {"on_each_member's_sign": {"agree": 4, "disagree": 0}, "on_each_pair's_order": {"agree": 1, "disagree": 0, "too_close_to_tell": 5}, "mean_difference": 0.148, "mean_absolute_difference_as_percent_of_the_mean_size": 30.9, "mean_absolute_difference_in_changes_between_members_as_percent_of_their_mean_size": 36.6}, "RPBE-D3 against r²SCAN+rVV10": {"on_each_member's_sign": {"agree": 4, "disagree": 0}, "on_each_pair's_order": {"agree": 1, "disagree": 1, "too_close_to_tell": 4}, "mean_difference": 0.203, "mean_absolute_difference_as_percent_of_the_mean_size": 42.4, "mean_absolute_difference_in_changes_between_members_as_percent_of_their_mean_size": 139.0}, "HSE06-D3 against r²SCAN+rVV10": {"on_each_member's_sign": {"agree": 4, "disagree": 0}, "on_each_pair's_order": {"agree": 2, "disagree": 0, "too_close_to_tell": 4}, "mean_difference": 0.055, "mean_absolute_difference_as_percent_of_the_mean_size": 11.5, "mean_absolute_difference_in_changes_between_members_as_percent_of_their_mean_size": 43.9}, "ωB97M-V against r²SCAN+rVV10": {"on_each_member's_sign": {"agree": 4, "disagree": 0}, "on_each_pair's_order": {"agree": 4, "disagree": 0, "too_close_to_tell": 2}, "mean_difference": -0.04, "mean_absolute_difference_as_percent_of_the_mean_size": 8.4, "mean_absolute_difference_in_changes_between_members_as_percent_of_their_mean_size": 39.0}}}]}